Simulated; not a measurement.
{"property": "segregation of a dopant, solute or vacancy to a planar fault", "host": "Ir", "host_structure": "fcc", "fault": "top of the slip by 1/6[1 1 -2] on (1 1 1)", "guest": "Os on a site of Ir", "series": ["Guests on sites of Ir at the top of the slip by 1/6[1 1 -2] on (1 1 1) in fcc Ir"], "definition": "A segregation energy is that of the cell with the guest at a site, less that with it at the reference, 10.0 Å from the fault's middle. A negative one means that the fault binds the guest. The crystal has slipped by 0.58 of the vector, where its energy is highest, so a negative one lowers the barrier to slip.", "method": "r²SCAN, with plane waves and PAW, in a fixed periodic cell of 120 sites, in which the faults lie 22 Å apart and the guest 9.4 Å from its images. The learned potential PET-MAD, which knows no charge, relaxed 15 starts, with the guest or its neighbours pushed off each site. r²SCAN relaxed every atom, from each ideal site, keeping each start's symmetry, with each atomic plane's centre held sideways. The plane waves faded out smoothly about a cutoff of 570 eV, with Gaussian smearing of 0.2 eV, and energies are taken to zero width. It was relaxed on 4×4×1 k-points, and its energy is on 7×7×2. The DFT code's search for lower electronic states ran on each final structure, on the coarser mesh, and included magnetic ones. PBEsol and RPBE repeated the main sites as single points on r²SCAN's structures, at 330 and 330 eV. The structures were scaled by 0.996 for PBEsol and 1.011 for RPBE, which brings the pure host to that functional's own volume. There is no spin–orbit coupling, and no vibration or temperature. Neighbours are listed out to 3.32 Å, or to 1.22 times the nearest one's distance if that is more.", "known_errors": "These segregation energies haven't been checked against measurements. Wider or longer cells, or denser k-meshes, moved the energies of ten substitutional solutes in nonmagnetic elemental metals by 0.005 eV (5%) on average, and at most by 0.02. Larger cells weren't tried in compounds. A search with three times the starts and no symmetry changed one of 13 cases drawn at random, none of them an interstitial, by over 0.01 eV. That was Ni in TiN, by 0.06, which can leave its site in several directions. A metal's expansion is an estimate, corrected by the finer mesh's stress and a guessed stiffness, and can differ by 0.05 Å from its relaxed structure's.", "segregation_energy_on_the_site_nearest_the_fault's_middle_eV": {"r2SCAN": 0.091, "PBEsol": 0.089, "RPBE": 0.086}, "agreement": "The methods agree on the sign. They span 0.005, or 6% of their mean size.", "lowest_site_near_the_fault": {"height_ang": -3.37, "segregation_energy_eV": {"r2SCAN": -0.065, "PBEsol": -0.063, "RPBE": -0.06}}, "sites": [{"height_ang": -1.16, "segregation_energy_eV": {"r2SCAN": 0.091, "PBEsol": 0.089, "RPBE": 0.086}, "r2SCAN": {"without_the_guest": {"neighbours_ang": "2 Ir at 2.695, 3 Ir at 2.707, 6 Ir at 2.719, 1 Ir at 3.220", "bader_charge_e": -0.02}, "neighbours_ang": "1 Ir at 2.662, 4 Ir at 2.686, 2 Ir at 2.695, 2 Ir at 2.708, 2 Ir at 2.724, 1 Ir at 3.211", "move_off_the_site_ang": 0.02, "bader_charge_e": 0.33, "segregation_on_the_coarser_mesh_eV": 0.101}}, {"height_ang": -3.37, "segregation_energy_eV": {"r2SCAN": -0.065, "PBEsol": -0.063, "RPBE": -0.06}, "r2SCAN": {"without_the_guest": {"neighbours_ang": "3 Ir at 2.707, 9 Ir at 2.718", "bader_charge_e": 0.02}, "neighbours_ang": "3 Ir at 2.688, 2 Ir at 2.696, 3 Ir at 2.706, 3 Ir at 2.709, 1 Ir at 2.716", "move_off_the_site_ang": 0.01, "bader_charge_e": 0.37, "segregation_on_the_coarser_mesh_eV": -0.061}}, {"height_ang": -5.58, "segregation_energy_eV": {"r2SCAN": -0.002}, "r2SCAN": {"without_the_guest": {"neighbours_ang": "12 Ir at 2.718", "bader_charge_e": 0.0}, "neighbours_ang": "12 Ir at 2.704", "move_off_the_site_ang": 0.0, "bader_charge_e": 0.34, "segregation_on_the_coarser_mesh_eV": 0.0}}, {"height_ang": -7.8, "segregation_energy_eV": {"r2SCAN": 0.0}, "r2SCAN": {"without_the_guest": {"neighbours_ang": "12 Ir at 2.719", "bader_charge_e": 0.0}, "neighbours_ang": "11 Ir at 2.704, 1 Ir at 2.707", "move_off_the_site_ang": 0.0, "bader_charge_e": 0.34, "segregation_on_the_coarser_mesh_eV": 0.004}}, {"height_ang": -10.02, "role": "the reference", "stands_at_eV": 0.0, "r2SCAN": {"without_the_guest": {"neighbours_ang": "12 Ir at 2.719", "bader_charge_e": 0.0}, "neighbours_ang": "12 Ir at 2.704", "move_off_the_site_ang": 0.0, "bader_charge_e": 0.34}}], "change_in_the_fault's_energy_for_each_percent_of_those_sites_mJ_per_m2": {"about": "It's an estimate for dilute guests spread at random, with no segregation. One part sums the energies on the 6 atomic planes of Ir nearest the fault, and is uncertain by about 0.8, from the reference alone. The other is from the fault's own stress, as each per cent changes the lattice by −0.005%, taken as alike along all axes.", "r2SCAN": 1.2, "its_parts": {"from_the_sites": 1.2, "from_the_lattice": 0.0}}, "relaxation_volume_at_the_reference_from_the_cell's_pressure_r2SCAN_ang3": -0.2, "clean_fault_r2SCAN": {"energy_mJ_per_m2": 730, "expansion_along_the_normal_ang": 0.07, "volume_for_each_site_ang3": 14.26}, "perfect_crystal_r2SCAN": {"space_group": "Fm-3m (225)", "unstrained_cell_to_which_the_indices_refer": {"a_ang": 3.845, "b_ang": 3.845, "c_ang": 3.845, "alpha": 90.0, "beta": 90.0, "gamma": 90.0}, "bulk_modulus_at_fixed_shape_and_sites_GPa": 377}, "structures_r2SCAN": {"about": "The atoms are those nearest the guest, in Å from it, with z along the fault's normal.", "cell_ang": [[8.157, -4.709, 0.0], [0.0, 9.419, 0.0], [-0.571, 1.24, 22.269]], "at_a_height_of_-1.16_ang": ["Os 0.000 0.000 0.000", "Ir -1.332 -0.768 -2.172", "Ir 1.365 -0.769 -2.179", "Ir 0.016 1.569 -2.179", "Ir 0.805 -1.101 2.315", "Ir -0.552 1.250 2.315", "Ir -1.339 -2.338 0.006", "Ir -2.695 0.012 0.006", "Ir 1.370 -2.334 0.008", "Ir -1.339 2.356 0.008", "Ir 2.724 0.012 0.008", "Ir 1.371 2.355 0.009", "Ir -1.915 -1.104 2.329", "Ir 2.163 1.250 2.335", "Ir 0.014 -3.137 -2.200", "Ir -2.711 1.583 -2.200", "Ir 2.737 1.581 -2.196", "Ir -0.559 -3.462 2.332", "Ir -3.279 1.249 2.332", "Ir 3.522 -1.105 2.331", "Ir 0.803 3.604 2.332", "Ir -0.556 -0.319 4.533", "Ir 0.013 -1.559 -4.410", "Ir -1.345 0.793 -4.410", "Ir -2.705 -3.129 -2.197", "Ir 1.373 0.794 -4.410", "Ir -4.061 -2.343 0.009", "Ir 2.159 -3.459 2.328", "Ir 0.014 -4.698 0.008", "Ir -1.917 3.601 2.328"], "at_the_reference": ["Os 0.000 0.000 0.000", "Ir -1.353 0.780 2.207", "Ir 1.352 0.780 2.207", "Ir 1.351 -0.781 -2.208", "Ir 1.352 2.342 0.000", "Ir 2.704 -0.001 0.001", "Ir -0.001 -1.562 2.207", "Ir -1.352 -0.781 -2.208", "Ir -1.353 2.342 0.000", "Ir 0.000 1.561 -2.208", "Ir -1.353 -2.343 0.000", "Ir 1.352 -2.343 0.000", "Ir -2.705 0.000 0.000", "Ir 2.722 1.571 -2.222", "Ir -2.723 -1.572 2.221", "Ir 0.000 -3.143 -2.222", "Ir 2.722 -1.572 2.221", "Ir 0.000 3.143 2.221", "Ir -2.723 1.571 -2.222", "Ir 1.358 0.784 -4.436", "Ir -0.001 -1.569 -4.437", "Ir -1.359 0.784 -4.437", "Ir 0.000 1.568 4.438", "Ir 2.719 3.138 2.218", "Ir -1.359 3.923 -2.219", "Ir -1.359 -0.785 4.438", "Ir 1.358 -0.785 4.438", "Ir 4.077 -0.785 -2.219", "Ir -2.719 -3.139 -2.219", "Ir 1.359 -3.924 2.218"]}, "run_times": ["r²SCAN relaxation of the perfect crystal, in the DFT code (1 atoms): 14 s on 8 vCPUs (AMD EPYC).", "r²SCAN single points of the perfect crystal, in the DFT code (10 atoms): 239 s on 8 vCPUs (AMD EPYC).", "r²SCAN relaxations and single points along a slip, in the DFT code, 2 runs (10 atoms): 245 to 1,993 s each on 16 vCPUs (AMD EPYC).", "a search of a guest's sites and forms on the learned potential PET-MAD (120 atoms): 37 s on 16 vCPUs (Intel Xeon).", "r²SCAN runs of the wide cell without a guest, in the DFT code, 2 runs (120 atoms): 202 to 1,418 s each on 16 vCPUs (AMD EPYC).", "r²SCAN relaxation and single point of a guest at one site, in the DFT code, 5 runs (120 atoms): 1,030 to 3,845 s each on 32 vCPUs (AMD EPYC, Intel Xeon).", "PBEsol search for the perfect crystal's volume, in the DFT code (1 atoms): 5 s on 8 vCPUs (AMD EPYC).", "PBEsol single points on r²SCAN's structures, in the DFT code, 3 runs (120 atoms): 879 to 1,363 s each on 16 vCPUs (AMD EPYC 9755, Intel Xeon).", "RPBE search for the perfect crystal's volume, in the DFT code (1 atoms): 4 s on 8 vCPUs (AMD EPYC).", "RPBE single points on r²SCAN's structures, in the DFT code, 3 runs (120 atoms): 847 to 2,583 s each on 16 vCPUs (Intel Xeon, Intel Xeon 6975P-C)."]}